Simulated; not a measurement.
{"series": "Substitutional Sb at the 1/2⟨111⟩ edge dislocation in bcc elements", "what_changes": "the host", "about": "These values are gathered from the members' own records, and the series may have further members that aren't given here. A pair of members is compared in the methods that have both. The methods disagree on it if two put it in opposite orders, each by more than any stated margin, and it's otherwise too close to tell if one is within that margin. Signs are counted likewise. A percentage is null where the mean size is within the margin. Agreement between methods doesn't show that they're right.", "quantities": [{"quantity": "the binding energy at the best place found, in eV (positive for attraction)", "methods_and_checks": ["Plane-wave PAW DFT, on periodic arrays of dislocations 1 to 4 nm apart. PBEsol relaxed the structures, or RPBE those of Fe, Co and Ni, and the other methods are single points. This kind of calculation narrowly missed its check against measurements. r²SCAN gave 9 of 13 bindings within a factor of 1.5 (median error 18%), while H in Al, N in Fe, O in Ta and Ag in Al were 36 to 70% too weak. Differences between like cases had 13 of 16 signs right, but a median error of 53%, where 50% was allowed. That covers only the hosts Al, Fe, Ni, Cu, Ag, Ta and W."], "members": [{"member": "Nb", "PBEsol": 0.09, "r²SCAN": 0.0, "RPBE": 0.1}, {"member": "Mo", "PBEsol": 1.18, "r²SCAN": 1.22, "RPBE": 1.21}, {"member": "Ta", "PBEsol": 0.27, "r²SCAN": 0.14, "RPBE": 0.25}, {"member": "W", "PBEsol": 1.79, "r²SCAN": 1.89, "RPBE": 1.82}], "agreement": {"margin": 0.03, "all methods": {"on_each_member's_sign": {"agree": 3, "disagree": 0, "too_close_to_tell": 1}, "on_each_pair's_order": {"agree": 6, "disagree": 0}}, "r²SCAN against PBEsol": {"on_each_member's_sign": {"agree": 3, "disagree": 0, "too_close_to_tell": 1}, "on_each_pair's_order": {"agree": 6, "disagree": 0}, "mean_difference": -0.02, "mean_absolute_difference_as_percent_of_the_mean_size": 10.8, "mean_absolute_difference_in_changes_between_members_as_percent_of_their_mean_size": 13.6}, "RPBE against PBEsol": {"on_each_member's_sign": {"agree": 4, "disagree": 0}, "on_each_pair's_order": {"agree": 6, "disagree": 0}, "mean_difference": 0.0125, "mean_absolute_difference_as_percent_of_the_mean_size": 2.7, "mean_absolute_difference_in_changes_between_members_as_percent_of_their_mean_size": 2.8}}}]}